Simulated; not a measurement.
{"material": "Fm-3m La(111) on P6₃/mmc WS₂(0001)", "family": "metals on semiconductors and insulators", "design": {"substrate": "WS2", "film": "La Fm-3m", "fit": 1}, "method": "One abrupt interface between two stoichiometric slabs in vacuum, at 0 K, with the film strained to the substrate. Indices are on the axes of each space group's standard setting. Each crystal was relaxed beforehand in r²SCAN+rVV10 in VASP. The learned potential PET-MAD ranked its faces and endings, and with D3 chose the arrangement, and but for magnetic metals and some other magnets set the film's thinning and inner displacements and each slab's far face, which DFT holds as they are. r²SCAN+rVV10 in our DFT code (PAW, 480 eV, dipole correction) relaxed up to 6 Å on each side of the interface, and the same atoms of each slab alone, for up to three pairs of endings. The values are those of the pair with the highest work of separation less the cost of its two cuts, which is the potential's less what the bare slabs gain in DFT. Band edges are those of the unstrained bulk crystals in HSE06, plus any spin–orbit shift from r²SCAN in VASP, lined up by the atoms' potentials in each slab's middle, and followed to the interface along any field there.", "check_against_measurements": {"summary": "The barriers were compared with published measurements on 249 pairs, whatever face was measured and with a pair's two barriers related by its measured gap, and were 0.45 eV off for electrons and 0.53 for holes (root mean square), with the largest misses on wide gaps. Their differences between two substrates under one metal beat predicting none, though for electrons only narrowly without the gaps of over 5 eV, but those between two metals on one substrate didn't: they were 0.44 eV off against 0.38, though 70% of those measured at 0.2 eV or more had the right sign. The works were compared with those of 62 pairs, mostly from liquid drops on ceramics or glass and then raised by 28% (the median by which the solid metals' calculated surface energies exceed their liquids' measured surface tensions), and were 0.76 J/m² too high on average, most of all on nitrides, SiC and diamond, and their differences were worse than predicting none (1.04 against 0.54 J/m²). The dipole is unchecked. Where two metals' barriers were calculated to differ by 0.65 eV or more, the measured difference was typically a third of that, so a ranking of metals is the calculation's, and may not hold in real contacts. The 25 electron barriers that were calculated at 0.6 eV or less, with 1.5 eV or more for holes, were 0.5 eV too low on average. About a fifth of the library was added after this comparison: most of its magnets, ordered alloys and semimetals, every crystal of over 24 atoms, and those with Pr, Nd or a noble gas. Eleven electron barriers with those metals, seven of them Cr's, were then 0.77 eV off, or 0.43 without Cr on BN, which was 2.2 eV too low. Three more were stopped unfinished.", "properties": {"electron barrier": {"bar": "missed, with an error in a change of substrate of 0.63 eV, against a bar of 0.40 and 1.31 for predicting no change", "least_change_taken_as_resolved": "0.65 eV"}, "hole barrier": {"bar": "missed, with an error in a change of substrate of 0.80 eV, against a bar of 0.40 and 1.71 for predicting no change", "least_change_taken_as_resolved": "0.8 eV"}}, "failed": {"a barrier's change between two metals on one substrate": "an error of 0.44 eV, against a bar of 0.40 and 0.38 for predicting no change", "work of separation": "an error in a change of 1.04 J/m², against a bar of 0.45 and 0.54 for predicting no change"}}, "known_limit": "Against measurements of liquid metals on crystals with a gap, this method's works of separation did worse than predicting no change. They are those of ideal, clean faces, and can be many times the measured ones, above all on diamond, SiC and nitrides.", "warnings": ["Nothing tests how far the two crystals would react in time, or whether this interface could be grown. Other faces, endings or oxygen contents can give very different values."], "substrate": {"formula": "WS2", "space_group": "P6_3/mmc", "lattice_lengths_A": [3.167, 3.167, 12.419], "face": "(0001)", "cells_in_the_ending": 1, "outer_planes_before_relaxing": "S, W at 1.6 Å", "on_the_relaxed_bare_face": "each element's outermost atom lies at a depth of 0.0 Å for S and 1.6 Å for W", "hse06_gap_eV": 1.5, "r2scan_rvv10_gap_without_spin_orbit_coupling_eV": 1.11, "spin_orbit_coupling_included": true, "bare_ionisation_energy_eV": 5.46, "bare_electron_affinity_eV": 3.95}, "film": {"formula": "La", "space_group": "Fm-3m", "lattice_lengths_A": [5.255, 5.255, 5.255], "face": "(111)", "cells_in_the_ending": 1, "outer_planes_before_relaxing": "La, La at 3.0 Å", "note": "The lattice lengths are the unstrained crystal's, and the bare levels the strained film's.", "bare_work_function_eV": 3.39}, "fit": "3 cells of La(111) on 4 of WS₂(0001), with [11-2] along [11-20], in 34.8 Å² and 60 atoms; the film is strained by −1.6% and −1.6% in the plane and +2.0% along its normal", "values": {"electron_barrier_eV": 0.5, "hole_barrier_eV": 1.01, "work_of_separation_J_per_m2": 1.2, "shortest_distance_across_A": 2.97, "interface_dipole_eV": -1.06}, "standard_errors": {}, "definitions": {"electron_barrier_eV": "The substrate's conduction edge less the Fermi level.", "hole_barrier_eV": "The Fermi level less the substrate's valence edge.", "work_of_separation_J_per_m2": "The energy to part the interface into two relaxed slabs, with the film still strained.", "shortest_distance_across_A": "The shortest distance between an atom of the substrate and one of the film.", "interface_dipole_eV": "How far joining raises the film's levels against the substrate's, from where a common vacuum level puts them."}, "search": ["the learned potential PET-MAD, with D3's dispersion, relaxed 32 placings, and has a work of separation of 1.57 J/m² for this one", "WS₂ ends, before relaxing and in one cell of its face, in S, W at 1.6 Å"], "other_endings": [], "bonding": "shortest distance across 2.97 Å (La–S, the film's atom first); contacts within 1.17 times their covalent radii and 0.7 Å of both atoms' shortest: La–S 20.1 per nm² at 2.97–3.19 Å", "structure": {"cell_A": [[6.335, 0.0, 0.0], [-3.167, 5.486, 0.0], [0.0, 0.0, 48.0]], "symbols": "S W S S W S S W S S W S S W S S W S S W S S W S S W S S W S S W S S W S S W S S W S S W S S W S La La La La La La La La La La La La", "substrate_atoms": 48, "positions_from_the_learned_potential_A": [[1.58, 0.91, 7.42], [-0.0, 1.83, 8.98], [1.58, 0.91, 10.55], [-0.0, 1.83, 13.6], [1.58, 0.91, 15.16], [-0.0, 1.83, 16.72], [1.58, 0.91, 19.81], [-0.0, 1.83, 21.37], [1.58, 0.91, 22.93], [-0.0, 1.84, 25.97], [1.59, 0.92, 27.52], [0.0, 1.8, 29.11], [0.0, 3.66, 7.42], [-1.58, 4.57, 8.98], [0.0, 3.66, 10.55], [-1.58, 4.57, 13.6], [-0.0, 3.66, 15.16], [-1.58, 4.57, 16.72], [-0.0, 3.66, 19.81], [-1.58, 4.57, 21.37], [-0.0, 3.66, 22.93], [-1.58, 4.57, 25.97], [-0.01, 3.66, 27.55], [-1.61, 4.6, 29.12], [4.75, 0.91, 7.42], [3.17, 1.83, 8.98], [4.75, 0.91, 10.55], [3.17, 1.83, 13.6], [4.75, 0.91, 15.16], [3.17, 1.83, 16.72], [4.75, 0.91, 19.81], [3.17, 1.83, 21.37], [4.75, 0.91, 22.93], [3.17, 1.83, 25.95], [4.74, 0.92, 27.52], [3.17, 1.83, 29.08], [3.17, 3.66, 7.42], [1.58, 4.57, 8.98], [3.17, 3.66, 10.55], [1.58, 4.57, 13.6], [3.17, 3.66, 15.16], [1.58, 4.57, 16.72], [3.17, 3.66, 19.81], [1.58, 4.57, 21.37], [3.17, 3.66, 22.93], [1.57, 4.57, 25.97], [3.17, 3.65, 27.52], [1.6, 4.59, 29.11], [2.72, 2.59, 40.58], [0.62, 2.59, 37.7], [1.97, 1.05, 34.79], [3.0, 1.73, 32.07], [-0.44, 4.42, 40.58], [-2.55, 4.42, 37.7], [-1.08, 2.92, 34.26], [0.04, 3.68, 31.47], [5.89, 0.76, 40.58], [3.78, 0.77, 37.7], [1.97, 4.72, 34.52], [3.17, 5.48, 31.73]], "relaxed_positions_A": [[1.58, 0.91, 7.42], [-0.0, 1.83, 8.98], [1.58, 0.91, 10.55], [0.0, 1.83, 13.6], [1.58, 0.91, 15.16], [0.0, 1.83, 16.72], [1.58, 0.91, 19.81], [0.0, 1.83, 21.37], [1.58, 0.91, 22.93], [-0.01, 1.85, 26.06], [1.61, 0.93, 27.59], [-0.0, 1.79, 29.22], [0.0, 3.66, 7.42], [-1.58, 4.57, 8.98], [0.0, 3.66, 10.55], [-1.58, 4.57, 13.6], [0.0, 3.66, 15.16], [-1.58, 4.57, 16.72], [0.0, 3.66, 19.81], [-1.58, 4.57, 21.37], [0.0, 3.66, 22.93], [-1.57, 4.56, 26.07], [0.02, 3.67, 27.65], [-1.62, 4.6, 29.22], [4.75, 0.91, 7.42], [3.17, 1.83, 8.98], [4.75, 0.91, 10.55], [3.17, 1.83, 13.6], [4.75, 0.91, 15.16], [3.17, 1.83, 16.72], [4.75, 0.91, 19.81], [3.17, 1.83, 21.37], [4.75, 0.91, 22.93], [3.17, 1.83, 26.01], [4.72, 0.92, 27.6], [3.16, 1.83, 29.2], [3.17, 3.66, 7.42], [1.58, 4.57, 8.98], [3.17, 3.66, 10.55], [1.58, 4.57, 13.6], [3.17, 3.66, 15.16], [1.58, 4.57, 16.72], [3.17, 3.66, 19.81], [1.58, 4.57, 21.37], [3.17, 3.66, 22.93], [1.57, 4.57, 26.05], [3.16, 3.63, 27.6], [1.63, 4.6, 29.24], [2.85, 2.38, 40.78], [0.74, 2.39, 37.9], [1.74, 0.85, 34.99], [3.18, 1.78, 32.19], [-0.32, 4.21, 40.78], [-2.43, 4.21, 37.9], [-1.28, 2.67, 34.78], [0.02, 3.69, 31.56], [6.02, 0.55, 40.78], [3.91, 0.56, 37.9], [1.78, 4.44, 34.82], [3.28, 5.58, 31.78]], "largest_force_eV_per_A": 0.062}, "run_times": ["structure search with the learned potential PET-MAD and D3 (60 atoms): 90 s on 16 vCPUs (AMD EPYC).", "r²SCAN+rVV10 potentials and edges of a bulk crystal in our DFT code (6 atoms): 7 s on 16 vCPUs (AMD EPYC).", "HSE06 band edges of a bulk crystal in our DFT code (6 atoms): 10 s on 16 vCPUs (AMD EPYC).", "r²SCAN+rVV10 relaxation of a slab in our DFT code, 2 runs (48 to 60 atoms): 39 to 1,588 s each on 16 vCPUs (Intel Xeon).", "r²SCAN+rVV10 single point of a slab in our DFT code, 2 runs (48 to 60 atoms): 30 to 341 s each on 16 vCPUs (AMD EPYC, Intel Xeon).", "r²SCAN+rVV10 relaxation of a slab in our DFT code (12 atoms): 372 s on 16 vCPUs (Intel Xeon).", "r²SCAN+rVV10 single point of a slab in our DFT code (12 atoms): 51 s on 16 vCPUs (Intel Xeon)."]}